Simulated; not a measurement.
{"series": "Diffusion of W along interfaces of Cu (fcc)", "what_changes": "the liner or cap", "about": "These values are gathered from the members' own records, and the series may have further members that aren't given here. A pair of members is compared in the methods that have both. The methods disagree on it if two put it in opposite orders, each by more than any stated margin, and it's otherwise too close to tell if one is within that margin. Signs are counted likewise. A percentage is null where the mean size is within the margin. Agreement between methods doesn't show that they're right.", "quantities": [{"quantity": "activation energy in the easiest direction, in eV"}, {"quantity": "segregation energy of the lowest state, in eV (negative where it's bound)", "methods_and_checks": ["r²SCAN forms and saddles in the DFT code, from a learned potential's search, with the other methods as single points on those structures, scaled to their own lattices. They're at 0 K, with one defect in a small periodic cell. Each activation energy counts from the lowest state in its own cell, so an interface that binds the mover can have a higher one than the crystal and still carry more. H, B, C, N and O were made to travel only as interstitials. Guests weren't tried inside the liner or cap. This sort missed its lab check, of activation energies along wires' interfaces. Differences between liners or caps were off by 0.39 eV, or 128% of their measured size. Real liners and caps are often amorphous, and ours are crystals."], "members": [{"member": "coincidence interface of Cu(111) with N-terminated WC-type TaN(0001)", "note": "For W on a site, at the interface: in its lowest form the two sides have sheared by 0.4 Å, which one defect couldn't do to a wide interface, so its energy depends on the cell's coverage. For W in place of Cu, with one Cu vacancy, at the interface: at its highest point in either direction the two sides have sheared by 0.6 Å, which one defect couldn't do to a wide interface, so that barrier may depend on the cell's width.", "r²SCAN": -2.3, "PBEsol": -2.31, "RPBE": -2.45}, {"member": "coincidence interface of Cu(111) with Ru(0001)", "note": "This cell has three times the area of our usual one for this interface, in which a defect can join its own image, so other movers' values in that one aren't strictly comparable.", "r²SCAN": -1.4, "PBEsol": -1.31, "RPBE": -1.39}, {"member": "coincidence interface of Cu(111) with Si-terminated 3C-SiC(111)", "note": "For W in place of Cu, with one Cu vacancy, at the interface: in this narrow cell it can travel through its periodic image, by a closed row of displaced atoms or by leaving a part of itself behind, which is no lone defect's route. Such forms, and the hops whose proposed paths do so, were set aside. ", "r²SCAN": -1.16, "PBEsol": -1.13, "RPBE": -1.05}, {"member": "coincidence interface of Cu(111) with Ta-terminated WC-type TaN(0001)", "note": "For W in place of Cu, with one Cu vacancy, at the interface: its highest hop along [-101] moves 5 atoms at once, by 7.7 Å in all, in a cell only 8.8 Å wide, so its barrier may depend on that width.", "r²SCAN": -1.12, "PBEsol": -1.01, "RPBE": -1.09}, {"member": "coincidence interface of Cu(111) with Ti-terminated TiN(111)", "r²SCAN": -0.94, "PBEsol": -0.83, "RPBE": -0.87}, {"member": "coincidence interface of Cu(111) with bcc Ta(110)", "note": "For W in place of Cu, with one Cu vacancy, at the interface: in this narrow cell it can travel through its periodic image, by a closed row of displaced atoms or by leaving a part of itself behind, which is no lone defect's route. Such forms, and the hops whose proposed paths do so, were set aside. For W in place of Cu, with one Cu vacancy, at the interface: at its highest point in either direction the two sides have sheared by 0.6 Å, which one defect couldn't do to a wide interface, so that barrier may depend on the cell's width.", "r²SCAN": -1.2, "PBEsol": -1.11, "RPBE": -1.15}, {"member": "coincidence interface of Cu(111) with β-Si3N4(0001)", "note": "For W as an interstitial, or on a site beside an interstitial Cu atom, at the interface: in this narrow cell it can travel through its periodic image, by a closed row of displaced atoms or by leaving a part of itself behind, which is no lone defect's route. Such forms, and the hops whose proposed paths do so, were set aside. ", "r²SCAN": -0.59, "PBEsol": -0.49, "RPBE": -0.65}], "agreement": {"margin": 0.05, "all methods": {"on_each_member's_sign": {"agree": 7, "disagree": 0}, "on_each_pair's_order": {"agree": 19, "disagree": 0, "too_close_to_tell": 2}}, "PBEsol against r²SCAN": {"on_each_member's_sign": {"agree": 7, "disagree": 0}, "on_each_pair's_order": {"agree": 19, "disagree": 0, "too_close_to_tell": 2}, "mean_difference": 0.0743, "mean_absolute_difference_as_percent_of_the_mean_size": 6.2, "mean_absolute_difference_in_changes_between_members_as_percent_of_their_mean_size": 8.6}, "RPBE against r²SCAN": {"on_each_member's_sign": {"agree": 7, "disagree": 0}, "on_each_pair's_order": {"agree": 19, "disagree": 0, "too_close_to_tell": 2}, "mean_difference": 0.00857, "mean_absolute_difference_as_percent_of_the_mean_size": 5.5, "mean_absolute_difference_in_changes_between_members_as_percent_of_their_mean_size": 17.6}}}, {"quantity": "activation energy in the easiest direction less the perfect crystal's, in eV"}, {"quantity": "activation energy of that mover's dilute flux in the easiest direction less the perfect crystal's, in eV (with the segregation energy counted)"}]}